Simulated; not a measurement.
{"formula": "Sc6Ga2CO", "space_group": "Fm-3m", "property": "plasma frequency and Fermi velocity", "method": {"name": "r²SCAN", "program": "The DFT code and BoltzTraP2 26.3.1", "known_error": "In our tests on 28 metals, its plasma frequencies missed the measured ones by 13% in the median and were mostly too high, most of all in the magnets Fe and FeSn, at 1.7 and 2.6 times the measured."}, "notes": ["BoltzTraP2 interpolated the bands from 56 irreducible k-points. The sums over the Fermi surface are at 300 K, without spin–orbit coupling. The plasma frequency is Drude's, unscreened. All electrons are taken to have one mean free path λ, which isn't calculated. Correlations that make electrons heavier are left out."], "caution": "The crystal's structure or ground state is in some doubt; see the notes after the results.", "structure": {"cell": {"a": 8.798}, "sites": [["Sc", "24e", 0.2489, 0, 0], ["Ga", "8c", 0.25, 0.25, 0.25], ["C", "4a", 0, 0, 0], ["O", "4b", 0.5, 0.5, 0.5]], "relaxed_in": "r²SCAN", "starting_structure": "a guess, made by putting other elements into another crystal's structure, and relaxing or resizing it with learned potentials"}, "values": {"plasma_frequency_eV": 3.07, "rms_fermi_velocity_1e5_m_per_s": 3.75, "resistivity_times_mean_free_path_1e-16_ohm_m2": 19.7}, "ground_state": {"method": "r²SCAN", "program": "dft", "energy_above_hull_meV_per_atom": 0, "magnetic_order": "none"}, "notes_on_the_results": {"notes": ["On their own k-mesh, these sums have 0.44 states per eV and atom at the Fermi level.", "The remaining notes are on the crystal's structure and ground state.", "Learned potentials relaxed some other structures of this formula and put them higher, and DFT didn't calculate them, so one may still be lower."]}, "run_times": {"this_property": ["r²SCAN single point with band energies, 2 runs (10 atoms, 7×7×7 k-mesh): 9 s (bands at 22 k-points) and 12 s (bands at 56 k-points) on 4 vCPUs (AMD EPYC).", "r²SCAN single point with band energies (10 atoms, 7×7×7 k-mesh, bands at 320 k-points): 13 s on 16 vCPUs (AMD EPYC).", "BoltzTraP2, band interpolation and Boltzmann transport, 2 runs (10 atoms, 5 bands): 4 s (22 irreducible k-points) and 4 s (56 irreducible k-points) on 4 vCPUs (AMD EPYC).", "Together these used 5.4 vCPU-minutes."]}}